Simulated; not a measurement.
{"film": "amorphous InGaZnO₄ of low density (5.24 g/cm³)", "defect": "two H in an oxygen vacancy", "series": "Pairs of H in oxygen vacancies in amorphous InGaZnO₄ of low density (5.24 g/cm³), from site to site", "method": "Plane-wave PAW DFT in our DFT code, at the one k-point (¼, ¼, ¼) and at the film's own fixed lattice. r²SCAN found the structures, with the middle of a smooth cutoff at 330 eV in the searches and then at 540 eV. HSE06, DD-PBE0 and HISS are single points at those structures, at 510 eV. DD-PBE0 has 1/ε∞ = 0.307 of exact exchange, by the film's calculated ε∞, and HISS is a double range-separated hybrid. An even number of electrons was relaxed without spin, and then tested for a lower magnetic state in r²SCAN, but in the hybrids only at saddles with a narrow gap. \"HSE06, relaxed\" is no single point, but has each structure converged again in HSE06. At each charge DFT relaxed starting structures about the site, and for a full shell that stayed there a learned potential proposed more. The lowest form at the site was taken, which needn't be the lowest in the cell. Where hops were searched, it then settled, step by step, into any lower minimum that it reaches with its electrons kept, either over less than 0.2 eV or, if that minimum is no hop away, by a way no higher than its lowest hop. Values are for the settled form unless they say otherwise. At charge 0 only forms with both H on metals were searched, and others may lie lower. At +2, which was searched less widely, the pair is H₂, or one H on metal with a hydroxyl near it. A hop moves an O or H by over 1.5 Å to another site, or changes what an H is bonded to. It keeps any trapped electrons at every minimum and saddle on its way, and in r²SCAN has a barrier back of at least 0.15 eV. Its barrier is r²SCAN's highest saddle over the start, with no zero-point energy or correction for images. Where it has several, those within 0.1 eV of that one were tested too, and some lower ones, as where its prefactor is large. Its rate adds the waiting time over any of them that lengthens the wait by a quarter or more in some method. An untested one may still be the slowest. A rate is along that one way, and counts no time in any minimum but the start. A hop's end may fall further. A single hop may be undone, so these aren't the activation energies of diffusion. Climbing-image nudged elastic bands (NEBs) ran towards the likeliest neighbouring minima. A saddle was sought at each hump, and any that converged was relaxed down both sides, until saddles, or NEBs with no hump, joined the two ends, or a few rounds had run. The lowest hops found are given, with each sort of end in turn. Rates are from harmonic transition-state theory with quantum modes and no thermal expansion, times Skodje and Truhlar's tunnelling factor for a parabolic barrier. A prefactor is one saddle's rate divided by exp(−barrier/kT), so it includes the zero-point energy, which the barrier leaves out. Every method's rate has r²SCAN's prefactor, in which any other mode within 15 cm⁻¹ of zero counts as 15. The modes are the whole cell's, at the lower cutoff. Structures and charges are r²SCAN's. In, Ga and Zn count as bonded to O within 2.65, 2.35 and 2.5 Å, and to H within 2.45, 2.2 and 2.25. A bond to O is broken or made if it passes that by 0.15 Å on both sides. Coordinates are in Å from the O, the vacant site, the H or the middle of two H.", "film's_making": "The film is modelled by 8 cubic, periodic and stoichiometric cells of 168 atoms, with no surface and no hydrogen of their own. A learned potential cooled each from a melt, at 10 K/ps from 1,900 to 700 K, in a swollen box that it then released, which left it less dense, with wider voids. r²SCAN relaxed the cells to zero pressure, though a cube keeps a shear stress of about 1 GPa, and aged them: it put a vacancy (neutral, and +2) or a proton at each O, or a hydride beside each metal atom, relaxed, undid that and relaxed again, and kept any form that was over 0.04 eV lower with no O–O or metal–metal bond. A wider search can still find lower ones. A sputtered or ALD film isn't made so, and its structure may differ.", "known_errors": "At 34 sites r²SCAN's search was repeated with twice the effort and another seed. Of their 50 lowest barriers, 37 stayed within 0.05 eV. The rest moved by a median of 24%, and three several-fold, mostly as the defect began in another form. At the full cutoff and with opposite finite differences, 12 hops' r²SCAN prefactors moved by 0.08 of a decade (root mean square; 20%), but the harmonic approximation itself wasn't tested. Converged again in cells eight times as large, in r²SCAN at the lower cutoff, 61 barriers moved by 0.10 eV (root mean square; 12% of their mean), and most where the defect rearranges the film widely. Nine more had saddles whose filled level lay over r²SCAN's conduction edge or within 0.3 eV of it, and at least four of those ionised. Even with their electrons kept at the defect, the nine fell by 25% on average (17% in HSE06 at those structures), and two by over 75%. At the same structures, 31 r²SCAN barriers differed in VASP by 0.05 eV (root mean square; 6%). Against the RPA at the same structures, 36 barriers of defects with H were on average 12% lower in r²SCAN, and 7 to 8% in HSE06 and DD-PBE0, while HISS's scattered by 12%. For 24 of bare vacancies, the root mean square difference was 5% in HSE06 and DD-PBE0, 10% in r²SCAN and 14% in HISS.", "lab_check": "We found no measured barrier or rate that is known to be this defect's, so these values are unchecked. Models of films' anneals and transistors' drift that were built on like calculations have missed their tests against measurements.", "cell": {"atoms": "In24 Ga24 Zn24 O96", "side_Å": 13.47, "film's_density_g/cm³": 5.24}, "site": "cell 3, site 140 (Ga2Zn), an O that was chosen at random, apart from its cell's others", "charges": [{"charge": "0", "start": {"vacant_O_site_in_the_perfect_film": {"its_metals_(and_how_many_O_each_has)": "Ga at 1.82 Å (4 O), Ga at 1.89 Å (4 O), Zn at 2.03 Å (4 O)", "Bader_charge_e": -1.3, "electron's_potential_energy_over_the_mean_at_O_eV": -0.06}, "hydrogen_is": "two H on metals", "hydrogen": [{"nearest_O_Å": 2.831, "its_metals": "Ga at 1.57 Å (3 O), Zn at 1.87 Å (2 O)", "other_H_Å": 2.238, "Bader_charge_e": -0.42}, {"nearest_O_Å": 2.583, "its_metals": "Zn at 1.63 Å (2 O), Zn at 1.71 Å (3 O)", "other_H_Å": 2.238, "Bader_charge_e": -0.42}]}, "search": "31 relaxations at neighbouring places, 15 NEBs and 22 saddles", "hops": [{"hop": "H moves among the metals", "saddles_on_the_way": 1, "H_moves_Å": [0.2, 1.74], "film's_change": {"furthest_move": "O by 1.31 Å", "move_over_0.5_Å": "1 O and 3 Zn", "bonds_broken": "1 In–O", "bonds_made": "1 Zn–O"}, "saddle": {"its_unstable_mode_moves_most": "H", "hydrogen": [{"nearest_O_Å": 2.805, "its_metals": "Ga at 1.53 Å (3 O)", "other_H_Å": 2.105, "Bader_charge_e": -0.38}, {"nearest_O_Å": 2.666, "its_metals": "Zn at 1.59 Å (3 O)", "other_H_Å": 2.105, "Bader_charge_e": -0.41}], "atoms_within_3.5_Å_of_the_moving_H_xyz": "H 0.00 0.00 0.00; Zn 0.87 -1.29 -0.30; H -0.33 -0.07 2.08; Zn 1.81 0.52 1.43; O 2.65 -0.25 -0.18; O 0.35 -2.50 -1.74; O 1.45 -2.70 1.03; O 1.15 1.82 -2.57; Zn -1.47 1.67 -2.56; In 2.87 1.37 -1.43", "imaginary_wavenumber_cm⁻¹": 142}, "end": {"hydrogen_is": "two H on metals", "hydrogen": [{"nearest_O_Å": 2.816, "its_metals": "Ga at 1.57 Å (3 O)", "other_H_Å": 2.95, "Bader_charge_e": -0.42}, {"nearest_O_Å": 2.859, "its_metals": "Zn at 1.79 Å (3 O), Zn at 1.79 Å (3 O)", "other_H_Å": 2.95, "Bader_charge_e": -0.45}]}, "end_over_the_start_eV": {"r²SCAN": 0.47, "HSE06": 0.39, "DD-PBE0": 0.4, "HISS": 0.45, "HSE06, relaxed": 0.37}, "barrier_eV": {"r²SCAN": 0.73, "HSE06": 0.72, "DD-PBE0": 0.74, "HISS": 0.82, "HSE06, relaxed": 0.71}, "barrier's_range_across_methods": {"eV": 0.11, "percent_of_their_mean": 15}, "zero-point_change_eV": -0.06, "rates": {"100 °C": {"prefactor_THz": 18.0, "log10_of_the_rate_per_second": {"r²SCAN": 3.4, "HSE06": 3.5, "DD-PBE0": 3.2, "HISS": 2.1, "HSE06, relaxed": 3.7}, "range_in_decades": 1.5, "H's_rate_over_D's": 1.4}, "250 °C": {"prefactor_THz": 14.0, "log10_of_the_rate_per_second": {"r²SCAN": 6.1, "HSE06": 6.2, "DD-PBE0": 6.0, "HISS": 5.2, "HSE06, relaxed": 6.3}, "range_in_decades": 1.1, "H's_rate_over_D's": 1.2}, "400 °C": {"prefactor_THz": 12.0, "log10_of_the_rate_per_second": {"r²SCAN": 7.6, "HSE06": 7.7, "DD-PBE0": 7.5, "HISS": 6.9, "HSE06, relaxed": 7.8}, "range_in_decades": 0.9, "H's_rate_over_D's": 1.2}}}, {"hop": "H moves among the metals", "saddles_on_the_way": 1, "H_moves_Å": [0.34, 2.39], "film's_change": {"furthest_move": "O by 1.00 Å", "move_over_0.5_Å": "10 O, 2 Zn and 2 In", "bonds_broken": "2 In–O, 1 Ga–O and 1 Zn–O", "bonds_made": "3 In–O, 1 Ga–O and 3 Zn–O"}, "saddle": {"its_unstable_mode_moves_most": "H", "hydrogen": [{"nearest_O_Å": 2.801, "its_metals": "Ga at 1.65 Å (3 O), Zn at 1.77 Å (2 O)", "other_H_Å": 2.857, "Bader_charge_e": -0.44}, {"nearest_O_Å": 2.815, "its_metals": "In at 1.83 Å (5 O)", "other_H_Å": 2.857, "Bader_charge_e": -0.43}], "atoms_within_3.5_Å_of_the_moving_H_xyz": "H 0.00 0.00 0.00; In 1.57 -0.14 -0.92; Zn 0.27 -0.63 2.35; O 1.71 -2.19 -0.46; O 0.39 1.17 2.54; O 2.56 1.06 0.59; H -1.31 -1.37 2.14; O 0.48 0.56 -2.85; In -0.08 2.54 -1.79; Zn 0.23 -3.27 -0.13; In 1.34 2.65 1.42; O 2.08 2.09 -1.80; O -0.06 3.48 0.09", "imaginary_wavenumber_cm⁻¹": 152}, "end": {"hydrogen_is": "two H on metals", "hydrogen": [{"nearest_O_Å": 2.729, "its_metals": "Ga at 1.62 Å (3 O), Zn at 1.93 Å (3 O)", "other_H_Å": 3.683, "Bader_charge_e": -0.44}, {"nearest_O_Å": 2.621, "its_metals": "In at 1.88 Å (5 O), In at 2.03 Å (5 O)", "other_H_Å": 3.683, "Bader_charge_e": -0.45}]}, "end_over_the_start_eV": {"r²SCAN": 0.65, "HSE06": 0.78, "DD-PBE0": 0.78, "HISS": 0.88, "HSE06, relaxed": 0.77}, "barrier_eV": {"r²SCAN": 0.87, "HSE06": 0.95, "DD-PBE0": 0.95, "HISS": 1.02, "HSE06, relaxed": 0.96}, "barrier's_range_across_methods": {"eV": 0.15, "percent_of_their_mean": 16}, "zero-point_change_eV": -0.06, "rates": {"100 °C": {"prefactor_THz": 22.0, "log10_of_the_rate_per_second": {"r²SCAN": 1.5, "HSE06": 0.5, "DD-PBE0": 0.5, "HISS": -0.5, "HSE06, relaxed": 0.3}, "range_in_decades": 2.0, "H's_rate_over_D's": 1.6}, "250 °C": {"prefactor_THz": 15.0, "log10_of_the_rate_per_second": {"r²SCAN": 4.8, "HSE06": 4.0, "DD-PBE0": 4.0, "HISS": 3.3, "HSE06, relaxed": 3.9}, "range_in_decades": 1.4, "H's_rate_over_D's": 1.4}, "400 °C": {"prefactor_THz": 12.0, "log10_of_the_rate_per_second": {"r²SCAN": 6.5, "HSE06": 6.0, "DD-PBE0": 6.0, "HISS": 5.4, "HSE06, relaxed": 5.9}, "range_in_decades": 1.1, "H's_rate_over_D's": 1.3}}}, {"hop": "from two H on metals to H₂", "saddles_on_the_way": 1, "H_moves_Å": [2.54, 2.01], "film's_change": {"furthest_move": "Zn by 0.52 Å", "move_over_0.5_Å": "1 Zn", "bonds_made": "1 Zn–O"}, "saddle": {"its_unstable_mode_moves_most": "H", "hydrogen": [{"nearest_O_Å": 3.063, "its_metals": "Zn at 1.76 Å (2 O), Ga at 2.15 Å (3 O)", "other_H_Å": 1.05, "Bader_charge_e": -0.05}, {"nearest_O_Å": 2.946, "its_metals": "Zn at 1.71 Å (3 O)", "other_H_Å": 1.05, "Bader_charge_e": -0.3}], "atoms_within_3.5_Å_of_the_moving_H_xyz": "H 0.00 0.00 0.00; H 0.31 -0.20 -0.98; Zn 1.31 0.76 0.89; Ga -0.86 0.32 1.94; Zn 1.34 -1.36 -1.71; O 2.43 -0.56 1.77; O 1.78 -2.66 -0.28; O 2.05 2.44 0.93; Ga 1.89 -2.34 1.46; O -1.51 -1.26 2.71; O -2.28 1.50 2.11", "imaginary_wavenumber_cm⁻¹": 857}, "end": {"hydrogen_is": "H₂", "hydrogen": [{"nearest_O_Å": 3.055, "other_H_Å": 0.748, "Bader_charge_e": -0.02}, {"nearest_O_Å": 2.595, "other_H_Å": 0.748, "Bader_charge_e": 0.01}], "trapped_electrons": {"of_the_highest_filled_level": "Ga with 3 O has 21% (and gains 0.70 e), Zn with 2 O has 19% (and gains 0.52 e)", "closest_of_those_metals": "Ga–Zn at 2.38 Å, against 3.25 in the perfect film"}}, "end_over_the_start_eV": {"r²SCAN": 0.83, "HSE06": 0.87, "DD-PBE0": 0.92, "HISS": 1.05, "HSE06, relaxed": 0.87}, "barrier_eV": {"r²SCAN": 1.57, "HSE06": 1.65, "DD-PBE0": 1.72, "HISS": 1.85, "HSE06, relaxed": 1.65}, "barrier's_range_across_methods": {"eV": 0.27, "percent_of_their_mean": 16}, "zero-point_change_eV": -0.1, "rates": {"100 °C": {"prefactor_THz": 200.0, "log10_of_the_rate_per_second": {"r²SCAN": -6.9, "HSE06": -8.0, "DD-PBE0": -8.9, "HISS": -10.6, "HSE06, relaxed": -8.0}, "range_in_decades": 3.7, "H's_rate_over_D's": 3.3}, "250 °C": {"prefactor_THz": 82.0, "log10_of_the_rate_per_second": {"r²SCAN": -1.2, "HSE06": -2.0, "DD-PBE0": -2.7, "HISS": -3.9, "HSE06, relaxed": -2.0}, "range_in_decades": 2.6, "H's_rate_over_D's": 2.3}, "400 °C": {"prefactor_THz": 54.0, "log10_of_the_rate_per_second": {"r²SCAN": 2.0, "HSE06": 1.4, "DD-PBE0": 0.8, "HISS": -0.1, "HSE06, relaxed": 1.4}, "range_in_decades": 2.1, "H's_rate_over_D's": 1.9}}}]}], "note_on_the_runs": "A run of rough relaxations has up to four, with the time of all and the steps of the longest.", "run_times": ["rough r²SCAN relaxations of a search, in our DFT code, 8 runs (169 atoms): 264 to 1,082 s each on 8 vCPUs (AMD EPYC, Intel Xeon).", "rough r²SCAN bands, with their saddles and descents, in our DFT code, 15 runs (169 atoms): 283 to 2,640 s each on 8 vCPUs (AMD EPYC).", "r²SCAN saddle search and single point, in our DFT code, 3 runs (169 atoms): 316 to 364 s each on 8 vCPUs (AMD EPYC, Intel Xeon).", "single points in HSE06, DD-PBE0, HISS, with the search for lower states, in our DFT code, 5 runs (169 atoms): 40 to 55 s each on one H200.", "HSE06 saddle search and single point, in our DFT code, 3 runs (169 atoms): 30 to 39 s each on one H200.", "r²SCAN relaxation and single point, in our DFT code, 3 runs (169 atoms): 222 to 293 s each on 8 vCPUs (AMD EPYC).", "HSE06 relaxation and single point, in our DFT code, 3 runs (169 atoms): 27 to 36 s each on one H200.", "the whole cell's rough r²SCAN force constants, by finite differences, in our DFT code, 3 runs (169 atoms): 189 to 217 s each on one H200.", "the whole cell's rough r²SCAN force constants, by finite differences, in our DFT code (169 atoms): 205 s on one H100.", "single points in HSE06, DD-PBE0, HISS, with the search for lower states, in our DFT code (169 atoms): 58 s on one H100."]}